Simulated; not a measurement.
{"property": "how strain changes a point defect's energies", "host": "SiGe ordered as zinc blende", "formula": "SiGe", "defect": "a vacancy of Ge", "symbol": "v_Ge", "method": "Plane-wave PAW DFT, in a supercell of 256 sites with one k-point away from Γ, Gaussian smearing of 0.01 eV and no symmetry, at 0 K and without vibrations, dispersion or spin–orbit coupling. Each charge starts from its own lowest site, structure and spin, which a search of many sites, rebonded shapes and random moves had found in r²SCAN and HSE06, without strain and with an older build. Other low shapes or spins were tried again here, and any that came lower was taken. HSE06 relaxed the atoms to 0.005 eV/Å without strain, and to 0.01 at each strain of the series. DD-r²SCAN and r²SCAN each moved the atoms again, without strain. Each method has its own lattice and elastic constants, and its cutoff's middle is 390 eV in HSE06, 450 eV in DD-r²SCAN and 450 eV in r²SCAN. DD-r²SCAN is a dielectric-dependent global hybrid on r²SCAN, whose 7.7% of exact exchange is the inverse of r²SCAN's optical permittivity. G₀W₀ gives only the slope of the host's gap, on r²SCAN's orbitals and lattice and among 6×6×6 k-points. Each relaxed cell was searched for lower electronic states. A strained one starts from the unstrained structure and magnetic order, so another form may come lower under strain. Dipoles come from the stress less the perfect supercell's, averaged over the defect's own symmetry.", "known_error": "Against measurements, and as a share of their mean size, HSE06 missed the volumes of 12 dopants in Si, Ge, GaAs and diamond by 20% on average, the pressure shifts of 16 levels in Si, Ge, GaAs and InP by 19%, and the traceless dipoles of 6 defects in Si and diamond by 26%, with every clear sign right. Most of those levels' shifts are largely the band's own. No other host was checked, and so no oxide or nitride.", "definitions": "Strain and stress are positive in tension. The conventional cell's a lies along x and its b in the plane of x and y, and tensors are listed as xx, yy, zz, yz, xz and xy. The elastic dipole is minus the formation energy's slope in the strain, with the atoms' chemical potentials fixed. The relaxation volume is that energy's slope in the pressure, where 1 Å³ is 6.24 meV/GPa. It's the crystal's change of volume at a fixed number of sites. An atom's listed neighbours are only its nearest, and may leave out bonds that are over about a tenth longer. So these volumes and the series leave out the new site that a vacancy's atom may take elsewhere, which its formation volume and enthalpy would include. Under biaxial strain the crystal is a film on the named plane with a free face, and under uniaxial stress a bar along the named direction with free sides, both by linear elasticity. Slopes are for the printed orientation under each equivalent plane or direction. The series takes at each sign the one that lowers the energy most, as if the defect could turn.", "notes": ["At the charge 0: The search met a lower arrangement of the same atoms, as another defect or with the host rebuilt, so this one is only metastable.", "At the charge 0: Another spin lay close in the search, so the spin is uncertain.", "By the search it can also take the charge -3, -2 and -1, at which it wasn't strained."], "host_crystal": {"space_group": "F-43m", "a_b_c_Å": {"HSE06": [5.551, 5.551, 5.551], "DD-r²SCAN": [5.539, 5.539, 5.539], "r²SCAN": [5.547, 5.547, 5.547]}, "volume_per_atom_Å3": {"HSE06": 21.38, "DD-r²SCAN": 21.24, "r²SCAN": 21.33}, "bulk_modulus_GPa": {"HSE06": 85, "DD-r²SCAN": 87, "r²SCAN": 84}, "elastic_constants_in_HSE06_GPa": {"C11": 150, "C12": 53, "C44": 76}, "band_gap_eV": {"HSE06": 1.1, "DD-r²SCAN": 1.08, "r²SCAN": 0.77}, "gap_under_pressure_meV_per_GPa": {"HSE06": -17.6, "DD-r²SCAN": -16.5, "r²SCAN": -17.5, "G₀W₀": -11.4}}, "states": [{"charge": 0, "net_spin_μB": 0, "structure_in_HSE06": {"point_group_within_0.04_Å": "-42m", "in_words": "A site of Ge, which in the perfect crystal has 4 neighbours at a mean 2.40 Å, is empty, with 4 Si at 2.06 Å from its middle. The host's other largest moves are Si by 0.50 Å, Si by 0.50 Å, Si by 0.50 Å and Si by 0.50 Å.", "nearest_atoms_Å": ["Si -1.44 1.04 1.04", "Si -1.44 -1.04 -1.04", "Si 1.44 1.04 -1.04", "Si 1.44 -1.04 1.04"]}, "elastic_dipole_eV": {"HSE06": [-0.3, -20.3, -20.3, 0.0, 0.0, 0.0], "DD-r²SCAN": [0.4, -18.9, -18.9, 0.0, 0.0, 0.0], "r²SCAN": [0.1, -18.0, -18.0, 0.0, 0.0, 0.0]}, "relaxation_volume_Å3": {"HSE06": -25.6, "DD-r²SCAN": -23.1, "r²SCAN": -22.8}, "slopes_of_the_formation_energy": {"meV_per_%_of_biaxial_strain": {"(0 0 1), (0 1 0)": {"HSE06": 62, "DD-r²SCAN": 52, "r²SCAN": 53}, "(1 0 0)": {"HSE06": 403, "DD-r²SCAN": 381, "r²SCAN": 362}}, "meV_per_%_of_strain_under_uniaxial_stress": {"[1 1 0], [1 -1 0], [1 0 -1], [1 0 1]": {"HSE06": 30, "DD-r²SCAN": 25, "r²SCAN": 25}, "[0 1 1], [0 1 -1]": {"HSE06": 194, "DD-r²SCAN": 184, "r²SCAN": 175}}}}], "agreement_of_the_methods": "Each of the defect's volumes and slopes has 3 methods. Of the 5 that aren't close to zero, they agree on every sign, and their range is a median 11% of the largest size.", "series_in_HSE06": {"hydrostatic_pressure": {"volume_change_%": [-1.5, 0.0, 1.5], "pressure_GPa": [1.32, 0.0, -1.23], "band_gap_eV": [1.074, 1.096, 1.118], "charge_0": {"change_in_formation_energy_meV": [-218, 0, 190], "mean_distance_from_an_empty_site_of_Ge_to_its_neighbours_Å": [2.016, 2.056, 2.097]}}, "biaxial_strain_on_(0 0 1)_unless_another_is_named": {"strain_%": [-2.0, -1.0, 0.0, 1.0, 2.0], "stress_GPa": [-3.53, -1.71, 0.0, 1.6, 3.09], "volume_change_per_unit_strain": 1.29, "band_gap_eV": [0.855, 0.977, 1.096, 0.923, 0.755], "charge_0": {"plane": ["(1 0 0)", "(1 0 0)", null, "(0 0 1)", "(0 0 1)"], "change_in_formation_energy_meV": [-914, -431, 0, 50, 78], "mean_distance_from_an_empty_site_of_Ge_to_its_neighbours_Å": [2.01, 2.028, 2.056, 2.091, 2.127]}}, "uniaxial_stress_along_[1 1 0]_unless_another_is_named": {"strain_%": [-1.0, 0.0, 1.0], "stress_GPa": [-1.62, 0.0, 1.55], "volume_change_per_unit_strain": 0.62, "band_gap_eV": [0.991, 1.096, 1.006], "charge_0": {"direction": ["[0 1 1]", null, "[1 1 0]"], "change_in_formation_energy_meV": [-205, 0, 22], "mean_distance_from_an_empty_site_of_Ge_to_its_neighbours_Å": [2.043, 2.056, 2.073]}}}, "run_times": ["r²SCAN relaxation and search for lower states of the perfect supercell, in the DFT code (256 atoms): 131 s on 32 vCPUs (AMD EPYC).", "r²SCAN relaxation, in the DFT code, 4 runs (255 atoms): 110 to 242 s each on 16 vCPUs (AMD EPYC).", "HSE06 relaxation and search for lower states of the perfect supercell, in the DFT code (256 atoms): 55 s on one H200.", "HSE06 relaxation, in the DFT code, 2 runs (255 atoms): 20 to 33 s each on one H200.", "HSE06 relaxation and search for lower states, in the DFT code (255 atoms): 61 s on one H200.", "HSE06 relaxations and searches for lower states under strain of the perfect supercell, in the DFT code, 5 runs (256 atoms): 92 to 180 s each on one H200.", "HSE06 relaxations and searches for lower states under strain, in the DFT code (255 atoms): 439 s on one H200.", "DD-r²SCAN relaxation and search for lower states of the perfect supercell, in the DFT code (256 atoms): 74 s on one H200.", "DD-r²SCAN relaxation and search for lower states, in the DFT code (255 atoms): 81 s on one H200.", "r²SCAN relaxation and search for lower states, in the DFT code (255 atoms): 291 s on 32 vCPUs (AMD EPYC)."]}